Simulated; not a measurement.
{"formula": "CaS2O7", "space_group": "P-1", "property": "dielectric response", "method": {"name": "r²SCAN perturbation theory, at 0 K", "program": "dft", "known_error": "In our tests against measurements, in r²SCAN, electronic permittivities of main-group and closed-shell compounds were typically 4% too high (65 crystals), and static ones under 20 were 4% off (85, mostly measured at room temperature)."}, "notes": ["The indices and the reflectance, at normal incidence, hold well below the gap and above the vibrations, and the polarisability is by Clausius and Mossotti's relation. A single permittivity is a mean over directions, and the single index and the reflectance follow from the mean electronic permittivity. The principal indices are listed lowest first, and the birefringence is their spread.", "Tensors have x along a and y in the plane of a and b, and a Born tensor is that of the atom at its site's listed position, with a row for each direction of the field. An element's sites are numbered in the structure's order.", "The listed frequencies are harmonic, at Γ and transverse, with each degenerate set given once. Stability away from Γ wasn't calculated.", "The remaining notes are on the crystal's structure and ground state.", "The gap in r²SCAN is typically 20 to 30% too narrow, by our tests."], "structure": {"cell": {"a": 5.326, "b": 7.435, "c": 9.003, "alpha": 92.86, "beta": 96.16, "gamma": 107.71}, "sites": [["Ca", "1a", 0, 0, 0], ["Ca", "1h", 0.5, 0.5, 0.5], ["S", "2i", 0.0013, 0.3589, 0.7358], ["S", "2i", 0.3476, 0.7396, 0.8136], ["O", "2i", 0.0806, 0.7938, 0.1697], ["O", "2i", 0.1459, 0.8323, 0.8194], ["O", "2i", 0.1517, 0.3217, 0.6198], ["O", "2i", 0.2071, 0.5634, 0.3162], ["O", "2i", 0.2116, 0.5225, 0.8563], ["O", "2i", 0.4251, 0.7237, 0.6654], ["O", "2i", 0.4338, 0.194, 0.0669]], "relaxed_in": "r²SCAN", "starting_structure": "a guess, made by putting other elements into another crystal's structure, and relaxing or resizing it with learned potentials"}, "values": {"static_permittivity": 4.38, "electronic_permittivity": 2.1, "ionic_permittivity": 2.28, "refractive_index": 1.45, "principal_refractive_indices": [1.434, 1.454, 1.463], "birefringence": 0.029, "reflectance_below_the_gap": 0.034, "electronic_polarisability_Å3_per_formula_unit": 10.8, "static_permittivity_tensor": [[4.33, 0.08, 0.13], [0.08, 4.69, 0.43], [0.13, 0.43, 4.13]], "electronic_permittivity_tensor": [[2.12, 0.02, -0.01], [0.02, 2.11, 0.03], [-0.01, 0.03, 2.08]], "born_charges_e": [{"site": "Ca1", "mean": 2.68, "tensor": [[2.7, 0.06, -0.28], [-0.21, 2.99, -0.05], [0.34, 0.07, 2.35]]}, {"site": "Ca2", "mean": 2.53, "tensor": [[2.97, -0.14, 0.01], [-0.18, 1.66, -0.03], [-0.43, -0.02, 2.95]]}, {"site": "S1", "mean": 3.43, "tensor": [[3.34, -0.11, 0.07], [0.4, 3.6, 0.1], [0, -0.44, 3.36]]}, {"site": "S2", "mean": 3.38, "tensor": [[3.43, 0.27, -0.05], [-0.03, 3.54, 0.3], [-0.18, 0.72, 3.16]]}, {"site": "O1", "mean": -1.39, "tensor": [[-0.82, -0.06, 0.05], [-0.05, -1.97, 0.86], [-0.01, 0.8, -1.37]]}, {"site": "O2", "mean": -1.31, "tensor": [[-1.76, 0.49, 0.3], [0.7, -1.24, -0.27], [0.34, -0.32, -0.93]]}, {"site": "O3", "mean": -1.28, "tensor": [[-1.49, -0.09, 0.59], [-0.04, -0.88, -0.03], [0.71, 0.13, -1.47]]}, {"site": "O4", "mean": -1.33, "tensor": [[-1.9, 0.48, -0.6], [0.23, -0.9, 0.14], [-0.59, 0.31, -1.18]]}, {"site": "O5", "mean": -1.46, "tensor": [[-0.92, -0.58, -0.19], [-0.57, -2.43, -0.4], [-0.18, -0.46, -1.04]]}, {"site": "O6", "mean": -1.28, "tensor": [[-1.13, 0.09, 0.58], [0.07, -0.9, -0.18], [0.57, -0.33, -1.82]]}, {"site": "O7", "mean": -1.36, "tensor": [[-1.59, -0.44, -0.61], [-0.52, -1.15, -0.5], [-0.61, -0.43, -1.35]]}], "infrared_active_frequencies_cm-1": [59, 71, 90, 100, 132, 180, 200, 212, 229, 251, 267, 279, 318, 338, 359, 450, 501, 553, 559, 573, 593, 653, 741, 754, 1070, 1124, 1257, 1265, 1275, 1286], "permittivity_that_each_adds": [0.05, 0.07, 0.15, 0.15, 0.01, 0.1, 0.04, 0.07, 0.33, 0.27, 0.02, 0.34, 0.02, 0.06, 0.06, 0.01, 0.02, 0.02, 0.02, 0.12, 0.02, 0.0, 0.02, 0.11, 0.01, 0.01, 0.0, 0.09, 0.04, 0.06], "other_optical_frequencies_cm-1": [42, 52, 85, 103, 114, 142, 170, 181, 233, 316, 332, 346, 451, 506, 551, 555, 563, 590, 652, 741, 755, 1071, 1135, 1254, 1261, 1267, 1352], "highest_polar_longitudinal_frequency_cm-1": 1357}, "ground_state": {"method": "r²SCAN", "program": "dft", "energy_above_hull_meV_per_atom": 0, "magnetic_order": "none"}, "notes_on_the_results": {"notes": ["Of the 2.28 that the ions add to the mean permittivity, 0.34 comes from the vibration at 279 cm⁻¹ (kinetic energy 59% Ca and 37% O), 0.33 from that at 229 cm⁻¹ (71% Ca and 25% O) and 0.27 from that at 251 cm⁻¹ (62% Ca and 35% O). The lowest vibration that adds 0.1 or more is at 90 cm⁻¹ (85% O), and adds 0.15. The polar vibrations' mean frequency, weighted by what each adds and taken over inverse squares, is 179 cm⁻¹. That leaves out those under 71 cm⁻¹, which together add only 0.05.", "The lowest optical vibration's kinetic energy is 75% O and 25% S, and the highest one's 55% O and 45% S.", "The structure's symmetry forbids piezoelectricity."]}, "run_times": {"this_property": ["r²SCAN DFPT Γ-point phonons, permittivity and Born charges with their ground state (20 atoms, 30 k-points, further k-points of its own for the field's response): 36 s on 16 vCPUs (AMD EPYC)."]}}